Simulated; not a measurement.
{"formula": "Y2Ni9In", "space_group": "Cmmm", "property": "magnetocrystalline anisotropy and orbital moments", "method": {"name": "r²SCAN with spin–orbit coupling, in the projected form, by second variation, summed by tetrahedra, without the spins' canting", "program": "dft", "known_error": "On 20 ferromagnetic metals in our tests, given their measured structures and orders, it had the measured easy direction for 16 and the anisotropy constant within a factor of two for 10, but another order can reverse its sign. r²SCAN has no unique form for spins that can tilt. On 60 random magnets with small cells, in the DFT code but with smearing, older PAW data and coarser k-meshes, the spin–orbit part in its multicollinear form, which we trust less, differed from the projected form's by a median of 21%, and had the other sign for 6."}, "notes": ["The anisotropy is for 0 K, and includes the dipolar energy. We haven't tested the orbital moments against measurements.", "An element's sites are numbered as they come in the structure."], "caution": "The crystal's structure or ground state is in some doubt; see the notes after the results.", "structure": {"cell": {"a": 4.836, "b": 8.744, "c": 8.028}, "sites": [["Y", "4k", 0, 0, 0.2264], ["Ni", "2b", 0.5, 0, 0], ["Ni", "4e", 0.25, 0.25, 0], ["Ni", "4f", 0.25, 0.25, 0.5], ["Ni", "8n", 0, 0.3188, 0.244], ["In", "2c", 0.5, 0, 0.5]], "relaxed_in": "r²SCAN", "starting_structure": "a guess, made by putting other elements into a structure that a learned potential had relaxed, and scaling its cell"}, "values": {"anisotropy_constant_MJ_per_m3": 0.14, "anisotropy_energy_meV_per_magnetic_atom": 0.048, "easy_axis": "b", "hard_axis": "a", "direction_is_clear_of_the_k_point_error": true, "spin_magnetisation_T": 0.14, "orbital_moments_μB": {"spins along b": {"Y": -0.003, "Ni1": 0.038, "Ni2": 0.028, "Ni3": 0.016, "Ni4": 0.02}, "spins along c": {"Y": -0.003, "Ni1": 0.031, "Ni2": 0.028, "Ni3": 0.014, "Ni4": 0.012}}}, "ground_state": {"method": "r²SCAN", "program": "dft", "energy_above_hull_meV_per_atom": 43, "magnetic_order": "ferromagnetic"}, "notes_on_the_results": {"notes": ["Spin–orbit coupling is added to the collinear state by second variation. In r²SCAN the spin moments within atomic spheres are Y −0.05, Ni1 0.49, Ni2 0.39, Ni3 0.19, Ni4 0.23 μB.", "The easiest direction is b. Spins along c cost 0.048 meV per magnetic atom more, and along a, the hardest, 0.066. The barrier between the first two is K = 0.137 MJ/m³, to within about 0.026 from the k-points and how they are summed.", "In meV per magnetic atom, the energy along c less that along b is made of +0.0308 from spin–orbit coupling in second variation with smearing, +0.0182 from removing the smearing and −0.0005 from the dipolar fields between the atoms (without a sample's shape). Half the change in each element's spin–orbit energy is Y −0.0026, Ni +0.0319, In −0.0007. That splits what two elements cause together equally between them, and would add up to the first part if second order were exact. The shares leave out what removing the smearing adds, so they are at best a rough guide to which element causes the anisotropy.", "Orbital moments are means over a site's atoms, projected on orthogonalised (Löwdin) atomic orbitals, in second variation, and positive where parallel to the atom's spin.", "The anisotropy field 2|K|/M would be 2.52 T and the hardness 3.04, but no field, magnetic hardness or energy product is given as a value where μ₀M is under 0.2 T.", "The dipolar part is summed over the spin density of the run without spin–orbit coupling. It leaves out each atom's field on itself, taking an atom to be all the points that lie nearest to it.", "In its projected form, r²SCAN sees the spin density only along the direction that is being tested, so a tilt of the spins away from that direction has no exchange field. Symmetry lets the spins cant when they lie along some of these directions. The projected form leaves out the energy of that canting, which can exceed the whole anisotropy, and reverse its sign.", "The finest k-mesh has 2,048 points. The directions' energies are summed on it by tetrahedra, which have no smearing but converge more slowly with the k-mesh. The density, the spin and orbital moments and the elements' shares have a Gaussian smearing of 0.1 eV. The PAW data and the cutoff, of 528 eV, are the defaults of the DFT code.", "The remaining notes are on the crystal's structure and ground state.", "DFT often gives a metal weak moments that the real one lacks, so this one's may not be real."]}, "run_times": {"this_property": ["r²SCAN single point (12 atoms, 256 k-points, spin-polarised): 40 s on 8 vCPUs (Intel Xeon).", "NumPy and SciPy, dipolar sum over the spin density: 7 s on 8 vCPUs (Intel Xeon).", "r²SCAN single point with force-theorem magnetic anisotropy, continued from the converged state (12 atoms, 256 k-points, 2,048-point k-mesh for the non-self-consistent bands, spin-polarised): 6.8 min on 8 vCPUs (Intel Xeon).", "Together these used 61 vCPU-minutes."]}}